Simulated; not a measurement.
{"series": "Fe clusters on bare AlN(10-10)", "what_changes": "the number of atoms", "about": "These values are gathered from the members' own records, and the series may have further members that aren't given here. A pair of members is compared in the methods that have both. The methods disagree on it if two put it in opposite orders, each by more than any stated margin, and it's otherwise too close to tell if one is within that margin. Signs are counted likewise. A percentage is null where the mean size is within the margin. Agreement between methods doesn't show that they're right.", "quantities": [{"quantity": "binding of the last atom, against a lone adatom, in eV", "methods_and_checks": ["Slab DFT in our DFT code, on the lowest flat and heaped clusters that a search with learned potentials and DFT found. Each semilocal method relaxed those, and any hybrid's or VASP's values are single points. A positive binding is a gain. One that breaks or much stretches a bond of the slab counts as reacted, and is used only where no other was found, or where most clusters react. A cluster is heaped if an atom sits on top of others, or stands over 1.2 Å above one and clearly further from the slab, so an upright one counts. Any other is called flat, and can be tilted, puckered or even three-dimensional. Either may be a saddle. This method missed our own marks against measurements. In r²SCAN+rVV10, dimers' binding on metals had a median error of 47% (0.09 eV; always guessing the measured median gives 34%), too strong in 6 of 14, with the right sign in 10 of 11 changes over 0.1 eV. Lone atoms' binding, nearly all on metals, had a median error of 26% (0.53 eV; always guessing the measured median gives 15%), too strong in 21 of 26, with the right sign in 48 of 62 changes over 0.1 eV. Whether the flat cluster of six is the lower gave the observed wetting in 50 of 59 pairs, and wrongly said 'wets' in 9 and 'does not wet' in 0, while guessing that metals alone are wetted gets 50. No nitride, silica or passivated face was among these. The search can miss a form's lowest cluster, and the slab, its mesh or a sheet's cell can be too small. A search of twice the effort from another seed, on 25 random pairs whose surface mostly stays intact, ended over 0.1 eV lower for 8 of 129 structures and as much higher for 1 (by at most 1.2 eV, or 11% of that one's binding against free atoms). It found 6 forms that the first hadn't, and missed 3. With a denser mesh (and a metal one layer thicker) or a wider sheet, the binding per atom of 12 clusters of four against free atoms moved by at most 0.09 eV (2%). Heaped less flat moved by at most 0.11 eV (10% of its mean size), but for one case whose new search missed the lowest heap, by 2.0 eV."], "members": [{"member": "2 atoms", "note": "In PBEsol and rev-vdW-DF2 its lone adatom is another, from a wider search.", "r²SCAN+rVV10": 0.76, "PBEsol": 1.52, "rev-vdW-DF2": 1.52, "HSE06+D3(BJ)": -0.09}, {"member": "3 atoms", "note": "In PBEsol and rev-vdW-DF2 its lone adatom is another, from a wider search.", "r²SCAN+rVV10": 0.89, "PBEsol": 1.03, "rev-vdW-DF2": 0.98}, {"member": "4 atoms", "note": "Its flat form's atoms differ in height by 0.9 Å, so that form isn't a level layer. In PBEsol and rev-vdW-DF2 its lone adatom is another, from a wider search. Its own record lists doubts.", "r²SCAN+rVV10": 1.1, "PBEsol": 1.67, "rev-vdW-DF2": 1.44}, {"member": "5 atoms", "note": "In PBEsol and rev-vdW-DF2 its lone adatom is another, from a wider search. Its own record lists doubts.", "r²SCAN+rVV10": 1.35, "PBEsol": 1.81, "rev-vdW-DF2": 1.79}, {"member": "6 atoms", "note": "Its flat form's atoms differ in height by 0.9 Å, so that form isn't a level layer. In PBEsol and rev-vdW-DF2 its lone adatom is another, from a wider search. Its own record lists doubts.", "r²SCAN+rVV10": 0.76, "PBEsol": 1.3, "rev-vdW-DF2": 1.24}], "agreement": {"margin": 0.05, "all methods": {"on_each_member's_sign": {"agree": 4, "disagree": 1}, "on_each_pair's_order": {"agree": 6, "disagree": 3, "too_close_to_tell": 1}}, "PBEsol against r²SCAN+rVV10": {"on_each_member's_sign": {"agree": 5, "disagree": 0}, "on_each_pair's_order": {"agree": 7, "disagree": 2, "too_close_to_tell": 1}, "mean_difference": 0.494, "mean_absolute_difference_as_percent_of_the_mean_size": 50.8, "mean_absolute_difference_in_changes_between_members_as_percent_of_their_mean_size": 88.8}, "rev-vdW-DF2 against r²SCAN+rVV10": {"on_each_member's_sign": {"agree": 5, "disagree": 0}, "on_each_pair's_order": {"agree": 6, "disagree": 3, "too_close_to_tell": 1}, "mean_difference": 0.422, "mean_absolute_difference_as_percent_of_the_mean_size": 43.4, "mean_absolute_difference_in_changes_between_members_as_percent_of_their_mean_size": 97.4}}}, {"quantity": "energy per atom over the bulk metal, in eV", "methods_and_checks": ["Slab DFT in our DFT code, on the lowest flat and heaped clusters that a search with learned potentials and DFT found. Each semilocal method relaxed those, and any hybrid's or VASP's values are single points. A positive binding is a gain. One that breaks or much stretches a bond of the slab counts as reacted, and is used only where no other was found, or where most clusters react. A cluster is heaped if an atom sits on top of others, or stands over 1.2 Å above one and clearly further from the slab, so an upright one counts. Any other is called flat, and can be tilted, puckered or even three-dimensional. Either may be a saddle. This method missed our own marks against measurements. In r²SCAN+rVV10, dimers' binding on metals had a median error of 47% (0.09 eV; always guessing the measured median gives 34%), too strong in 6 of 14, with the right sign in 10 of 11 changes over 0.1 eV. Lone atoms' binding, nearly all on metals, had a median error of 26% (0.53 eV; always guessing the measured median gives 15%), too strong in 21 of 26, with the right sign in 48 of 62 changes over 0.1 eV. Whether the flat cluster of six is the lower gave the observed wetting in 50 of 59 pairs, and wrongly said 'wets' in 9 and 'does not wet' in 0, while guessing that metals alone are wetted gets 50. No nitride, silica or passivated face was among these. The search can miss a form's lowest cluster, and the slab, its mesh or a sheet's cell can be too small. A search of twice the effort from another seed, on 25 random pairs whose surface mostly stays intact, ended over 0.1 eV lower for 8 of 129 structures and as much higher for 1 (by at most 1.2 eV, or 11% of that one's binding against free atoms). It found 6 forms that the first hadn't, and missed 3. With a denser mesh (and a metal one layer thicker) or a wider sheet, the binding per atom of 12 clusters of four against free atoms moved by at most 0.09 eV (2%). Heaped less flat moved by at most 0.11 eV (10% of its mean size), but for one case whose new search missed the lowest heap, by 2.0 eV."], "members": [{"member": "2 atoms", "note": "In PBEsol and rev-vdW-DF2 its lone adatom is another, from a wider search.", "r²SCAN+rVV10": 1.78, "PBEsol": 1.94, "rev-vdW-DF2": 1.73}, {"member": "3 atoms", "note": "In PBEsol and rev-vdW-DF2 its lone adatom is another, from a wider search.", "r²SCAN+rVV10": 1.61, "PBEsol": 1.85, "rev-vdW-DF2": 1.66}, {"member": "4 atoms", "note": "Its flat form's atoms differ in height by 0.9 Å, so that form isn't a level layer. In PBEsol and rev-vdW-DF2 its lone adatom is another, from a wider search. Its own record lists doubts.", "r²SCAN+rVV10": 1.47, "PBEsol": 1.64, "rev-vdW-DF2": 1.51}, {"member": "5 atoms", "note": "In PBEsol and rev-vdW-DF2 its lone adatom is another, from a wider search. Its own record lists doubts.", "r²SCAN+rVV10": 1.34, "PBEsol": 1.49, "rev-vdW-DF2": 1.35}, {"member": "6 atoms", "note": "Its flat form's atoms differ in height by 0.9 Å, so that form isn't a level layer. In PBEsol and rev-vdW-DF2 its lone adatom is another, from a wider search. Its own record lists doubts.", "r²SCAN+rVV10": 1.35, "PBEsol": 1.48, "rev-vdW-DF2": 1.33}], "agreement": {"margin": 0.04, "all methods": {"on_each_member's_sign": {"agree": 5, "disagree": 0}, "on_each_pair's_order": {"agree": 9, "disagree": 0, "too_close_to_tell": 1}}, "PBEsol against r²SCAN+rVV10": {"on_each_member's_sign": {"agree": 5, "disagree": 0}, "on_each_pair's_order": {"agree": 9, "disagree": 0, "too_close_to_tell": 1}, "mean_difference": 0.17, "mean_absolute_difference_as_percent_of_the_mean_size": 11.3, "mean_absolute_difference_in_changes_between_members_as_percent_of_their_mean_size": 21.1}, "rev-vdW-DF2 against r²SCAN+rVV10": {"on_each_member's_sign": {"agree": 5, "disagree": 0}, "on_each_pair's_order": {"agree": 9, "disagree": 0, "too_close_to_tell": 1}, "mean_difference": 0.006, "mean_absolute_difference_as_percent_of_the_mean_size": 2.3, "mean_absolute_difference_in_changes_between_members_as_percent_of_their_mean_size": 22.8}}}, {"quantity": "heaped less flat, for the whole cluster (positive if flat is lower), in eV", "methods_and_checks": ["Slab DFT in our DFT code, on the lowest flat and heaped clusters that a search with learned potentials and DFT found. Each semilocal method relaxed those, and any hybrid's or VASP's values are single points. A positive binding is a gain. One that breaks or much stretches a bond of the slab counts as reacted, and is used only where no other was found, or where most clusters react. A cluster is heaped if an atom sits on top of others, or stands over 1.2 Å above one and clearly further from the slab, so an upright one counts. Any other is called flat, and can be tilted, puckered or even three-dimensional. Either may be a saddle. This method missed our own marks against measurements. In r²SCAN+rVV10, dimers' binding on metals had a median error of 47% (0.09 eV; always guessing the measured median gives 34%), too strong in 6 of 14, with the right sign in 10 of 11 changes over 0.1 eV. Lone atoms' binding, nearly all on metals, had a median error of 26% (0.53 eV; always guessing the measured median gives 15%), too strong in 21 of 26, with the right sign in 48 of 62 changes over 0.1 eV. Whether the flat cluster of six is the lower gave the observed wetting in 50 of 59 pairs, and wrongly said 'wets' in 9 and 'does not wet' in 0, while guessing that metals alone are wetted gets 50. No nitride, silica or passivated face was among these. The search can miss a form's lowest cluster, and the slab, its mesh or a sheet's cell can be too small. A search of twice the effort from another seed, on 25 random pairs whose surface mostly stays intact, ended over 0.1 eV lower for 8 of 129 structures and as much higher for 1 (by at most 1.2 eV, or 11% of that one's binding against free atoms). It found 6 forms that the first hadn't, and missed 3. With a denser mesh (and a metal one layer thicker) or a wider sheet, the binding per atom of 12 clusters of four against free atoms moved by at most 0.09 eV (2%). Heaped less flat moved by at most 0.11 eV (10% of its mean size), but for one case whose new search missed the lowest heap, by 2.0 eV."], "members": [{"member": "3 atoms", "note": "In PBEsol and rev-vdW-DF2 its lone adatom is another, from a wider search.", "r²SCAN+rVV10": 1.15, "PBEsol": 1.11, "rev-vdW-DF2": 1.05}, {"member": "4 atoms", "note": "Its flat form's atoms differ in height by 0.9 Å, so that form isn't a level layer. In PBEsol and rev-vdW-DF2 its lone adatom is another, from a wider search. Its own record lists doubts.", "r²SCAN+rVV10": 0.58, "PBEsol": 0.28, "rev-vdW-DF2": 0.13, "HSE06+D3(BJ)": 1.26}, {"member": "5 atoms", "note": "In PBEsol and rev-vdW-DF2 its lone adatom is another, from a wider search. Its own record lists doubts.", "r²SCAN+rVV10": 0.77, "PBEsol": 0.57, "rev-vdW-DF2": 0.59}, {"member": "6 atoms", "note": "Its flat form's atoms differ in height by 0.9 Å, so that form isn't a level layer. In PBEsol and rev-vdW-DF2 its lone adatom is another, from a wider search. Its own record lists doubts.", "r²SCAN+rVV10": 0.22, "PBEsol": 0.18, "rev-vdW-DF2": 0.11, "HSE06+D3(BJ)": 0.15}], "agreement": {"margin": 0.05, "all methods": {"on_each_member's_sign": {"agree": 4, "disagree": 0}, "on_each_pair's_order": {"agree": 5, "disagree": 0, "too_close_to_tell": 1}}, "PBEsol against r²SCAN+rVV10": {"on_each_member's_sign": {"agree": 4, "disagree": 0}, "on_each_pair's_order": {"agree": 6, "disagree": 0}, "mean_difference": -0.145, "mean_absolute_difference_as_percent_of_the_mean_size": 21.3, "mean_absolute_difference_in_changes_between_members_as_percent_of_their_mean_size": 31.5}, "rev-vdW-DF2 against r²SCAN+rVV10": {"on_each_member's_sign": {"agree": 4, "disagree": 0}, "on_each_pair's_order": {"agree": 5, "disagree": 0, "too_close_to_tell": 1}, "mean_difference": -0.21, "mean_absolute_difference_as_percent_of_the_mean_size": 30.9, "mean_absolute_difference_in_changes_between_members_as_percent_of_their_mean_size": 37.6}, "HSE06+D3(BJ) against r²SCAN+rVV10": {"on_each_member's_sign": {"agree": 2, "disagree": 0}, "on_each_pair's_order": {"agree": 1, "disagree": 0}, "mean_difference": 0.305, "mean_absolute_difference_as_percent_of_the_mean_size": 93.8, "mean_absolute_difference_in_changes_between_members_as_percent_of_their_mean_size": 208.3}}}]}